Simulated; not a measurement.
{"series": "Adsorption of O2 on bare Al₂O₃", "what_changes": "its form and face", "about": "These values are gathered from the members' own records, and the series may have further members that aren't given here. A pair of members is compared in the methods that have both. The methods disagree on it if two put it in opposite orders, each by more than any stated margin, and it's otherwise too close to tell if one is within that margin. Signs are counted likewise. A percentage is null where the mean size is within the margin. Agreement between methods doesn't show that they're right.", "quantities": [{"quantity": "adsorption energy, in eV", "methods_and_checks": ["Plane-wave PAW DFT, with one adsorbate in a periodic slab's cell. A learned potential proposed the poses, r²SCAN+rVV10 relaxed the best, and the other functionals took its lowest structure, which they relaxed again on metals and left as it was elsewhere, so another form may be lower in them. Each value is for the lowest structure found in which the adsorbate stays whole, counted from the clean slab and the free adsorbate, and is negative for binding. A member that reacted in every start, or in effect in its lowest structure, is missing. Reactions weren't searched for and no barrier was calculated, so a member with no remark on a lower product may be only metastable too. Members can also differ in their cell, as each one's coverage shows, and unlike surfaces in their slab's thickness and in how fully they're ended."], "members": [{"member": "bare α-Al₂O₃(0001)", "note": "0.7 per nm²; O bonded to the surface's Al at 2.15 Å; its class is unchecked against measurements", "r²SCAN+rVV10": -0.32, "rev-vdW-DF2": -0.27, "RPBE-D3": -0.19, "HSE06-D3": -0.23, "ωB97M-V": -0.26}, {"member": "bare α-Al₂O₃(1-102)", "note": "0.8 per nm²; O partly bonded to the surface's Al at 2.29 Å; its class is unchecked against measurements", "r²SCAN+rVV10": -0.31, "rev-vdW-DF2": -0.22, "RPBE-D3": -0.15, "HSE06-D3": -0.21, "ωB97M-V": -0.28}, {"member": "bare amorphous Al₂O₃", "note": "0.9 per nm²; O bonded to the surface's Al at 2.23 Å; its class is unchecked against measurements. ", "r²SCAN+rVV10": -0.26, "rev-vdW-DF2": -0.22, "RPBE-D3": -0.15, "HSE06-D3": -0.15, "ωB97M-V": -0.18}], "agreement": {"margin": 0.05, "all methods": {"on_each_member's_sign": {"agree": 3, "disagree": 0}, "on_each_pair's_order": {"agree": 0, "disagree": 0, "too_close_to_tell": 3}}, "rev-vdW-DF2 against r²SCAN+rVV10": {"on_each_member's_sign": {"agree": 3, "disagree": 0}, "on_each_pair's_order": {"agree": 0, "disagree": 0, "too_close_to_tell": 3}, "mean_difference": 0.06, "mean_absolute_difference_as_percent_of_the_mean_size": 20.2, "mean_absolute_difference_in_changes_between_members_as_percent_of_their_mean_size": null}, "RPBE-D3 against r²SCAN+rVV10": {"on_each_member's_sign": {"agree": 3, "disagree": 0}, "on_each_pair's_order": {"agree": 0, "disagree": 0, "too_close_to_tell": 3}, "mean_difference": 0.133, "mean_absolute_difference_as_percent_of_the_mean_size": 44.9, "mean_absolute_difference_in_changes_between_members_as_percent_of_their_mean_size": null}, "HSE06-D3 against r²SCAN+rVV10": {"on_each_member's_sign": {"agree": 3, "disagree": 0}, "on_each_pair's_order": {"agree": 1, "disagree": 0, "too_close_to_tell": 2}, "mean_difference": 0.1, "mean_absolute_difference_as_percent_of_the_mean_size": 33.7, "mean_absolute_difference_in_changes_between_members_as_percent_of_their_mean_size": null}, "ωB97M-V against r²SCAN+rVV10": {"on_each_member's_sign": {"agree": 3, "disagree": 0}, "on_each_pair's_order": {"agree": 1, "disagree": 0, "too_close_to_tell": 2}, "mean_difference": 0.0567, "mean_absolute_difference_as_percent_of_the_mean_size": 19.1, "mean_absolute_difference_in_changes_between_members_as_percent_of_their_mean_size": null}}}]}